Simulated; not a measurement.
{"formula": "Cs2HgTiS4", "space_group": "Fddd", "property": "Bader charges", "method": {"name": "r²SCAN+rVV10, with Bader's analysis of the density", "program": "our DFT code", "known_error": "In our tests on over 100 crystals, our DFT code's and VASP's mean charges of an element differed by 0.01 e in the median, and by about 0.3 e at most, in perchlorates, where our DFT code's match a calculation with all the electrons."}, "notes": ["A Bader charge is not an oxidation state: in a salt it's usually smaller, and in an alloy it also counts how the atoms share the space.", "Our own script averages the atoms' charges, and gives any maximum of the density on a bond between two like atoms of a non-metal or metalloid to those atoms.", "The values leave out spin–orbit coupling.", "The remaining notes are on the crystal's structure and ground state.", "The gap in r²SCAN+rVV10 is typically 20 to 30% too narrow, by our tests."], "structure": {"origin_choice": 2, "cell": {"a": 5.983, "b": 13.969, "c": 24.365}, "sites": [["Cs", "16g", 0.125, 0.125, 0.4455], ["Hg", "8a", 0.125, 0.125, 0.125], ["Ti", "8b", 0.125, 0.125, 0.625], ["S", "32h", 0.0891, 0.2786, 0.929]], "relaxed_in": "r²SCAN+rVV10", "starting_structure": "a guess, made by putting other elements into another crystal's structure, and relaxing or resizing it with learned potentials"}, "values": {"mean_charges_e": {"Cs": 0.83, "Hg": 0.44, "Ti": 1.76, "S": -0.97}, "mean_basin_volumes_Å3": {"Cs": 38.8, "Hg": 24.9, "Ti": 9.9, "S": 35.3}}, "ground_state": {"method": "r²SCAN+rVV10", "program": "our DFT code", "energy_above_hull_meV_per_atom": 11, "magnetic_order": "none"}, "run_times": {"this_property": ["Our DFT code, r²SCAN+rVV10 single point with Bader charges (16 atoms, 80 k-points): 21 s on 16 vCPUs (Intel Xeon)."]}}